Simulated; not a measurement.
{"reaction": "MoHCp(CO)2 + SiH2Cl2 → MoH(SiH2Cl)CpCl(CO)2", "what": "Oxidative addition in the gas: the metal inserts into the Si–Cl bond of SiH2Cl2.", "abbreviations": {"Cp": "cyclopentadienyl, C5H5"}, "about": "One reaction of two uncharged molecules in the gas. The first is a precursor for atomic layer or chemical vapour deposition, a fragment of one or the product of its earlier exchanges, and the other a co-reactant, etchant, by-product or radical that it may meet. Such reactions run where doses overlap, and are only analogues of those on a surface. The reaction was listed by rule, so the same pair may react faster in another way, and its molecules may never have been made. Each is taken as a monomer, though some, such as BH3 and many of Al's, dimerise. Formulas show which atoms are joined, and no multiple bonds.", "method": {"program": "PySCF 2.15.1, in Gaussian basis sets with density fitting. Elements beyond Kr have scalar-relativistic core potentials, and lighter ones no relativity.", "search": "The learned potential OrbMol-v2 searched each molecule's shapes, conformers and spins. It sought the path from random guesses with the bonds half made, and by drawing the free molecules together, and followed each saddle down on both sides. Isomers of one complex are taken to interconvert freely.", "structures": "The lowest few forms of each molecule and the lowest path's saddles were relaxed in ωB97X-D3(BJ), in def2-TZVP with def2-SVP on C and H. So were that path's intermediates, and the reactants' complex and the deepest one where the potential binds them by over 34 kJ/mol, in one whole spin. That functional also gave the harmonic vibrations (by finite differences), the dipoles, the Mayer bond orders and the Hirshfeld charges, whose free atoms are spherical, spin-restricted Hartree–Fock ones.", "energies": "Single points on those structures in def2-TZVPD, with no counterpoise correction. ωB97M-V is the main method, and each molecule has the spin that is lowest in it. Open shells are unrestricted, and so is a singlet saddle, pair's complex or molecule with a partly filled d shell, where ωB97X-D3(BJ) finds that lower. Those states were tested for stability only in that functional, from which the others start. The d⁰ molecules of Cr, Ru and Os were tested too, unless a doubt says otherwise, but are taken as open shells only where all four functionals prefer that by 8 kJ/mol or more, since exact exchange favours it. Other singlet molecules are restricted and untested. r²SCAN has no exact exchange, and usually puts barriers too low. Spin–orbit coupling is left out, but for the levels of free O, OH and halogen atoms, which are from separate first-order PBE0 runs in our DFT code.", "thermal_terms": "Ideal gases at 1 bar, of rigid rotors with unscaled harmonic vibrations, each in one conformer. The entropy of modes under about 100 cm⁻¹ is damped by Grimme's formula. All the methods share these terms.", "rates": "Transition-state theory from the free reactants over each saddle, with Eckart's tunnelling. That is in series with their meeting, as hard spheres 5 Å across, and with the products' parting, by detailed balance with such a meeting (or for a single product, with its falling apart at kT/h). They're forward rates, in the limit of high pressure, with any complex in a steady state. An error of 10 kJ/mol changes one eightfold at 300 °C. The shared entropies' error can be tenfold too, and isn't in the spread."}, "known_errors": ["Against measurements on small molecules, ωB97M-V missed three of our five marks. Its reaction enthalpies are off by 7 kJ/mol on average (8%) in 27 cases with no transition metal, which passed, and by 20 (24%) in 14 with one, which missed. Its 16 rates of abstraction are off threefold on average, which passed. Its 12 other rates are off twentyfold, and their changes between like cases by 106%, which missed. The worst are its only two of transition metals: Ti(NMe2)4 with NH3 is ten million times too slow, for no known reason, and Fe(CO)4 with H2, which changes spin, 20,000 times too fast. Its 20 activation energies are off by 7 kJ/mol (42%), which missed. In that order CCSD(T), which lacks that Ti case, is off by 6%, 16%, elevenfold, eightfold and 21%. Four more cases have no calculated rate. Nearly all the rates are of silanes and germanes, and none is of Mo, W, Ru, Rh or Ir, nor of an exchange between centres, a silylation, an addition to an oxo or a transfer of O.", "In 47 random cases with a rate, most of them small, a separate search from other random starts gave one over ten times higher in 1 (2%), by 300,000 times, and over ten times lower in 2.", "DFT refines only the potential's lowest saddle for a stage, unless that fails. "], "molecules": {"MoHCp(CO)2": {"spin": "singlet", "other_spins_over_it_kJ_mol": {"triplet": {"ωB97M-V": 9.6, "PW6B95-D3(BJ)": 25.3, "PBE0-D3(BJ)": 18.6, "r²SCAN-D4": 17.5}}, "charges_e": ["Mo +0.36"], "dipole_D": 3.51, "symmetry_number": 1}, "SiH2Cl2": {"spin": "singlet", "reacting_bonds": ["Si–Cl 2.04 Å, order 1.18"], "charges_e": ["Si +0.35"], "dipole_D": 1.23, "symmetry_number": 2}, "MoH(SiH2Cl)CpCl(CO)2": {"spin": "singlet", "reacting_bonds": ["Mo–Si 2.50 Å, order 0.69", "Mo–Cl 2.47 Å, order 0.80"], "charges_e": ["Mo +0.32"], "dipole_D": 5.24, "symmetry_number": 1}}, "the_parted_bond_in_the_product": "Si–Cl 2.66 Å, order 0.25", "reaction_enthalpy_at_298_K_kJ_mol": {"ωB97M-V": -109.1, "PW6B95-D3(BJ)": -112.5, "PBE0-D3(BJ)": -114.3, "r²SCAN-D4": -103.3, "range": "11.0 kJ/mol, 10% of their mean size", "signs": "agree"}, "of_which_zero_point_kJ_mol": 6.5, "reaction_entropy_at_298_K_J_mol_K": -180.7, "ωB97M-V_reaction_free_energy_at_1_bar_kJ_mol": {"100 °C": -41.1, "200 °C": -22.4, "300 °C": -3.8, "400 °C": 14.6}, "paths": [{"whole_spin": "singlet", "tries": 88, "path": "The lowest found. A lower one may exist.", "stages": [{"saddle_between": "the reactants' complex and the product, by descents in DFT", "imaginary_mode_cm-1": "47i", "enthalpy_over_the_free_reactants_at_298_K_kJ_mol": {"ωB97M-V": -51.2, "PW6B95-D3(BJ)": -56.0, "PBE0-D3(BJ)": -59.4, "r²SCAN-D4": -53.3, "range": "8.2 kJ/mol, 15% of their mean size", "signs": "agree"}, "of_which_zero_point_kJ_mol": 6.5, "entropy_at_298_K_J_mol_K": -190.1, "parting": ["Si–Cl 2.17 Å, order 0.82"], "forming": ["Mo–Si 3.07 Å, order 0.21", "Mo–Cl 2.53 Å, order 0.48"], "other_bonds_between_the_two": ["H–Si 1.75 Å, order 0.36"], "charge_on_the_first_reactants_atoms_e": 0.09, "structure_Å": "Mo 0.00 0.00 0.00; C 1.61 -0.54 -1.47; H 1.57 -0.23 -2.52; C 2.27 0.15 -0.40; H 2.80 1.10 -0.48; C 2.16 -0.66 0.77; H 2.53 -0.39 1.76; C 1.43 -1.82 0.44; H 1.15 -2.62 1.14; C 1.08 -1.76 -0.94; H 0.55 -2.53 -1.50; C -1.51 -0.25 -1.21; O -2.38 -0.44 -1.95; C -0.31 1.83 -0.70; O -0.48 2.88 -1.14; H -1.22 -0.92 0.83; Cl -1.30 -2.53 2.76; Si -1.78 -0.52 2.44; H -2.01 -0.20 3.87; H -3.07 -0.26 1.76; Cl -0.38 1.12 2.24"}], "lowest_complexes_found": [{"what": "the reactants' complex", "enthalpy_over_the_free_reactants_at_298_K_kJ_mol": {"ωB97M-V": -162.1, "PW6B95-D3(BJ)": -165.5, "PBE0-D3(BJ)": -177.3, "r²SCAN-D4": -165.6, "range": "15.2 kJ/mol, 9% of their mean size", "signs": "agree"}, "entropy_at_298_K_J_mol_K": -187.5, "parting": ["Si–Cl 2.09 Å, order 1.08"], "forming": ["Mo–Si 2.46 Å, order 0.74", "Mo–Cl 3.76 Å, order 0.04"], "other_bonds_between_the_two": ["Mo–H 1.73 Å, order 0.54", "C–H 1.94 Å, order 0.13", "H–Si 1.82 Å, order 0.31"], "charge_on_the_first_reactants_atoms_e": 0.22}]}], "rates": {"°C": [100, 200, 300, 400], "log10_rate_constant_cm3_per_molecule_and_s": {"ωB97M-V": [-9.7, -10.7, -11.6, -12.2], "PW6B95-D3(BJ)": [-9.6, -10.2, -11.1, -11.8], "PBE0-D3(BJ)": [-9.6, -10.0, -10.8, -11.5], "r²SCAN-D4": [-9.7, -10.5, -11.4, -12.0], "range": [0.1, 0.7, 0.8, 0.7]}, "ωB97M-V_log10_chance_per_collision": [-0.2, -1.2, -2.1, -2.7], "ωB97M-V_limited_at_300_°C_by": "a saddle", "ωB97M-V_tunnelling_factor_at_the_highest_saddle": [1.0, 1.0, 1.0, 1.0]}, "doubts": ["A single product has to lose its energy in collisions, so at a reactor's low pressure the rate can be far lower, or the product may fall apart in another way.", "Some of these results are doubtful; see the notes after them."], "notes_on_the_results": {"doubts": ["Its highest saddle lies below the free reactants in electronic energy, where transition-state theory overstates the rate. No barrier was sought on the way into the complex before it."]}, "run_times": ["search over shapes, conformers and spins, with the learned potential OrbMol-v2, 3 runs (5 to 21 atoms): 13 to 159 s each on 4 vCPUs (AMD EPYC, Intel Xeon).", "ωB97X-D3(BJ) relaxations and vibrations, and single points in four functionals, in PySCF (16 atoms): 6,035 s on 8 vCPUs (AMD EPYC).", "ωB97X-D3(BJ) relaxations and vibrations, and single points in four functionals, in PySCF (5 atoms): 66 s on 4 vCPUs (AMD EPYC).", "ωB97X-D3(BJ) relaxations and vibrations, and single points in four functionals, in PySCF (21 atoms): 6,550 s on 16 vCPUs (AMD EPYC).", "search for a reaction's path, with the learned potential OrbMol-v2 (21 atoms): 913 s on 16 vCPUs (AMD EPYC).", "ωB97X-D3(BJ) saddle search and vibrations, and single points in four functionals, in PySCF (21 atoms): 7,755 s on 16 vCPUs (Intel Xeon).", "ωB97X-D3(BJ) relaxation of a complex, its vibrations, and single points in four functionals, in PySCF (21 atoms): 5,378 s on 16 vCPUs (AMD EPYC)."]}